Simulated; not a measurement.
{"formula": "Na2ZnH4", "space_group": "Pnma", "property": "effective masses", "method": {"name": "r²SCAN without spin–orbit coupling or phonons, as the bare bands' conductivity masses, averaged over each edge's carriers at 300 K", "program": "The DFT code and BoltzTraP2 26.3.1", "known_error": "In our tests against HSE06 with spin–orbit coupling, r²SCAN's mean masses were 8% off for the electrons of 12 semiconductors and 13% off for the holes of nine, which were mostly too light."}, "notes": ["A carrier's mass is the harmonic mean over directions.", "The distance to the next band is the least at one k-point, among the states within 0.1 eV of the edge.", "Coordinates of k are in the reciprocal axes of the conventional cell.", "The remaining notes are on the crystal's structure and ground state.", "The gap in r²SCAN is typically 20 to 30% too narrow, by our tests."], "values": {"electron_mass_mₑ": 0.63, "electron_masses_by_direction_mₑ": {"along c": 0.46, "along a": 0.47, "along b": 2.0}, "electron_density_of_states_mass_mₑ": 0.73, "effective_density_of_conduction_states_at_300_K_per_cm3": 1.6e+19, "conduction_bottom_at": "Γ", "distance_to_the_next_conduction_band_eV": 0.39, "hole_mass_mₑ": 2.2, "hole_masses_by_direction_mₑ": {"along b": 1.9, "along a": 2.1, "along c": 3.1}, "hole_density_of_states_mass_mₑ": 3.4, "effective_density_of_valence_states_at_300_K_per_cm3": 1.6e+20, "valence_top_at": "near k = (0, 0.18, 0)", "distance_to_the_next_valence_band_eV": 0.01}, "structure": {"cell": {"a": 6.806, "b": 5.421, "c": 9.364}, "sites": [["Na", "4c", -0.0157, 0.25, 0.1925], ["Na", "4c", 0.3314, 0.25, 0.9247], ["Zn", "4c", 0.2833, 0.25, 0.6003], ["H", "4c", 0.01, 0.25, 0.9485], ["H", "4c", 0.142, 0.25, 0.458], ["H", "8d", 0.2378, 0.0062, 0.6966]], "relaxed_in": "r²SCAN", "starting_structure": "a guess, made by putting other elements into another crystal's structure, and relaxing or resizing it with learned potentials"}, "ground_state": {"method": "r²SCAN", "program": "dft", "energy_above_hull_meV_per_atom": 0, "magnetic_order": "none"}, "run_times": {"this_property": ["r²SCAN single point with band energies, 5 runs (28 atoms, 36 k-points): from 13 s (bands at 242 k-points) to 24 s (bands at 320 k-points) on 16 vCPUs (Intel Xeon), summing to 93 s.", "r²SCAN single point with band energies (28 atoms, 36 k-points, bands at 13 k-points): 21 s on 4 vCPUs (Intel Xeon).", "BoltzTraP2, band interpolation and Boltzmann transport (28 atoms, 6 bands, 485 irreducible k-points): 12 s on 4 vCPUs (Intel Xeon).", "Together these used 27 vCPU-minutes."]}}